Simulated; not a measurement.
{"material": "P6₃/mmc Na₃As(10-10) on Fm-3m HfO₂(110)", "family": "junctions of semiconductors and insulators", "design": {"substrate": "HfO2 Fm-3m", "film": "Na3As", "fit": 1}, "method": "One abrupt interface between two stoichiometric slabs in vacuum, at 0 K, with the film strained to the substrate. Indices are on the axes of each space group's standard setting. Each crystal was relaxed beforehand in r²SCAN+rVV10 in VASP. The learned potential PET-MAD ranked its faces and endings, and with D3 chose the arrangement, and but for magnetic metals and some other magnets set the film's thinning and inner displacements and each slab's far face, which DFT holds as they are. r²SCAN+rVV10 in our DFT code (PAW, 480 eV, dipole correction) relaxed up to 6 Å on each side of the interface, and the same atoms of each slab alone, for up to three pairs of endings. The values are those of the pair with the highest work of separation less the cost of its two cuts, which is the potential's less what the bare slabs gain in DFT. Band edges are those of the unstrained bulk crystals in HSE06, plus any spin–orbit shift from r²SCAN in VASP, lined up by the atoms' potentials in each slab's middle, and followed to the interface along any field there.", "check_against_measurements": {"summary": "The valence offsets were compared with published measurements on 103 pairs, whatever face was measured, and the conduction offsets on 40, many of them derived from measured gaps. They were 0.91 and 0.93 eV off (root mean square). Half of the valence offsets were within 0.38 eV, but 19 missed by over 1 eV, and the worst by 3.9 eV. Sorted afterwards, those with a face that is said to be made neutral by a partly filled plane, or with a warning of a field, did no better than predicting no change, and those with a gap of over 6 eV were about 1.2 eV off. The work and the dipole are unchecked. About a fifth of the library was added after this comparison: most of its magnets, ordered alloys and semimetals, every crystal of over 24 atoms, and those with Pr, Nd or a noble gas.", "properties": {"valence offset": {"bar": "missed, with a mean error in a change of 0.92 eV, against a bar of 0.35 and 1.76 for predicting no change", "least_change_taken_as_resolved": "0.95 eV"}, "conduction offset": {"bar": "missed, with a mean error in a change of 0.70 eV, against a bar of 0.35 and 1.42 for predicting no change", "least_change_taken_as_resolved": "0.95 eV"}}}, "known_limit": "Our DFT code often warns that a k-mesh, which is shifted off Γ, lacks the crystal's symmetry. For 107 bulk crystals with that warning, the HSE06 gaps were within 0.1 eV of VASP's. Its effect on the slabs is untested.", "warnings": ["Nothing tests how far the two crystals would react in time, or whether this interface could be grown. Other faces, endings or oxygen contents can give very different values."], "caution": "Some of these results are doubtful; see the notes after them.", "substrate": {"formula": "HfO2", "space_group": "Fm-3m", "lattice_lengths_A": [5.038, 5.038, 5.038], "face": "(110)", "cells_in_the_ending": 1, "outer_planes_before_relaxing": "HfO₂, HfO₂ at 1.8 Å", "on_the_relaxed_bare_face": "each element's outermost atom lies at a depth of 0.0 Å for O and 0.3 Å for Hf", "hse06_gap_eV": 5.43, "r2scan_rvv10_gap_without_spin_orbit_coupling_eV": 4.29, "spin_orbit_coupling_included": true, "bare_ionisation_energy_eV": 6.61, "bare_electron_affinity_eV": 1.18}, "film": {"formula": "Na3As", "space_group": "P6_3/mmc", "lattice_lengths_A": [5.011, 5.011, 8.929], "face": "(10-10)", "cells_in_the_ending": 1, "outer_planes_before_relaxing": "Na, Na₂As at 1.4 Å, Na₂As at 2.9 Å (the cut goes through a plane of Na₂, and leaves it partly filled, with Na)", "on_the_relaxed_bare_face": "each element's outermost atom lies at a depth of 0.0 Å for Na and 1.5 Å for As", "note": "The lattice lengths are the unstrained crystal's, and the bare levels the strained film's.", "hse06_gap_eV": 0.72, "r2scan_rvv10_gap_without_spin_orbit_coupling_eV": 0.69, "spin_orbit_coupling_included": true, "bare_ionisation_energy_eV": 3.02, "bare_electron_affinity_eV": 2.3}, "fit": "2 cells of Na₃As(10-10) on 5 of HfO₂(110), with [1-210] along [001], in 89.7 Å² and 261 atoms; the film is strained by +0.5% and −0.2% in the plane and −0.1% along its normal", "values": {"valence_offset_eV": 3.04, "conduction_offset_eV": -1.68, "work_of_separation_J_per_m2": 0.85, "shortest_distance_across_A": 2.19, "interface_dipole_eV": -0.55, "alignment": "straddling (type I), with the lower conduction edge in Na₃As and the higher valence edge in Na₃As"}, "standard_errors": {}, "definitions": {"valence_offset_eV": "The film's valence edge less the substrate's.", "conduction_offset_eV": "The film's conduction edge less the substrate's.", "work_of_separation_J_per_m2": "The energy to part the interface into two relaxed slabs, with the film still strained.", "shortest_distance_across_A": "The shortest distance between an atom of the substrate and one of the film.", "interface_dipole_eV": "How far joining raises the film's levels against the substrate's, from where a common vacuum level puts them."}, "search": ["the learned potential PET-MAD, with D3's dispersion, relaxed 32 placings, and has a work of separation of 0.98 J/m² for this one", "HfO₂ ends, before relaxing and in one cell of its face, in HfO₂, HfO₂ at 1.8 Å", "Na₃As ends, before relaxing and in one cell of its face, in Na, Na₂As at 1.4 Å, Na₂As at 2.9 Å (the cut goes through a plane of Na₂, and leaves it partly filled, with Na)"], "other_endings": [], "bonding": "shortest distance across 2.19 Å (Na–O, the film's atom first); contacts within 1.17 times their covalent radii and 0.7 Å of both atoms' shortest: Na–O 8.9 per nm² at 2.19–2.29 Å, As–Hf 2.2 per nm² at 2.94–2.96 Å, Na–Hf 2.2 per nm² at 3.54–3.81 Å", "structure": {"cell_A": [[0.0, 5.038, 0.0], [-17.812, 0.0, 0.0], [0.0, 0.0, 60.48]], "symbols": "Hf O O Hf O O Hf O O Hf O O Hf O O Hf O O Hf O O Hf O O Hf O O Hf O O Hf O O Hf O O Hf O O Hf O O Hf O O Hf O O Hf O O Hf O O Hf O O Hf O O Hf O O Hf O O Hf O O Hf O O Hf O O Hf O O Hf O O Hf O O Hf O O Hf O O Hf O O Hf O O Hf O O Hf O O Hf O O Hf O O Hf O O Hf O O Hf O O Hf O O Hf O O Hf O O Hf O O Hf O O Hf O O Hf O O Hf O O Hf O O Hf O O Hf O O Hf O O Hf O O Hf O O Hf O O Hf O O Na Na Na As Na Na As Na Na Na Na As Na Na As Na Na Na Na As Na Na As Na Na Na Na As Na Na As Na Na Na Na As Na Na As Na Na Na Na As Na Na As Na Na Na Na As Na Na As Na Na Na Na As Na Na As Na Na Na Na As Na Na As Na Na Na Na As Na Na As Na Na Na Na As Na Na As Na Na Na Na As Na Na As Na", "substrate_atoms": 165, "positions_from_the_learned_potential_A": [[-10.69, 5.03, 7.83], [-12.47, 1.21, 7.57], [-12.47, 3.82, 7.57], [-12.47, 2.52, 9.23], [-10.69, 3.76, 9.4], [-14.25, 1.26, 9.4], [-14.25, 0.0, 11.25], [-12.47, 1.26, 11.18], [-12.47, 3.78, 11.18], [-12.47, 2.52, 12.96], [-14.25, 3.78, 12.96], [-10.69, 1.26, 12.96], [-14.25, 0.0, 14.75], [-12.47, 1.26, 14.75], [-12.47, 3.78, 14.75], [-12.47, 2.52, 16.53], [-14.25, 3.78, 16.53], [-14.25, 1.26, 16.53], [-14.25, 0.0, 18.31], [-12.47, 1.26, 18.31], [-12.47, 3.78, 18.31], [-12.47, 2.52, 20.09], [-14.25, 3.78, 20.09], [-14.25, 1.26, 20.09], [-14.25, 5.03, 21.78], [-12.46, 1.06, 21.86], [-12.47, 3.59, 21.89], [-12.48, 2.62, 23.77], [-14.23, 3.96, 23.61], [-14.21, 1.46, 23.68], [-14.28, 0.1, 25.22], [-12.48, 1.22, 25.63], [-12.48, 3.82, 25.49], [-7.12, 5.03, 7.83], [-8.91, 1.21, 7.57], [-8.91, 3.82, 7.57], [-8.9, 2.52, 9.23], [-7.12, 3.76, 9.4], [-10.69, 1.26, 9.4], [-10.69, 0.0, 11.25], [-8.91, 1.26, 11.18], [-8.91, 3.78, 11.18], [-8.91, 2.52, 12.96], [-10.69, 3.78, 12.96], [-7.12, 1.26, 12.96], [-10.69, 0.0, 14.75], [-8.91, 1.26, 14.75], [-8.91, 3.78, 14.75], [-8.91, 2.52, 16.53], [-10.69, 3.78, 16.53], [-10.69, 1.26, 16.53], [-10.69, 0.0, 18.31], [-8.91, 1.26, 18.31], [-8.91, 3.78, 18.31], [-8.91, 2.52, 20.09], [-10.69, 3.78, 20.09], [-10.69, 1.26, 20.09], [-10.68, 5.02, 21.78], [-8.89, 1.08, 21.94], [-8.88, 3.6, 21.91], [-8.89, 2.62, 23.8], [-10.72, 3.97, 23.62], [-10.72, 1.48, 23.68], [-10.7, 0.12, 25.2], [-8.98, 1.27, 25.5], [-9.0, 3.86, 25.46], [-3.56, 5.03, 7.83], [-5.34, 1.21, 7.57], [-5.34, 3.82, 7.57], [-5.34, 2.52, 9.23], [-3.56, 3.76, 9.4], [-7.12, 1.26, 9.4], [-7.13, 0.0, 11.25], [-5.34, 1.26, 11.18], [-5.34, 3.78, 11.18], [-5.34, 2.52, 12.96], [-7.12, 3.78, 12.96], [-3.56, 1.26, 12.96], [-7.12, 0.0, 14.75], [-5.34, 1.26, 14.75], [-5.34, 3.78, 14.75], [-5.34, 2.52, 16.53], [-7.12, 3.78, 16.53], [-7.12, 1.26, 16.53], [-7.12, 0.0, 18.31], [-5.34, 1.26, 18.31], [-5.34, 3.78, 18.31], [-5.34, 2.52, 20.09], [-7.12, 3.78, 20.09], [-7.12, 1.26, 20.09], [-7.11, 4.99, 21.82], [-5.34, 1.04, 21.91], [-5.38, 3.55, 21.93], [-5.36, 2.65, 23.87], [-7.12, 4.01, 23.76], [-7.1, 1.5, 23.83], [-7.13, 0.15, 25.45], [-5.29, 1.28, 25.61], [-5.27, 3.87, 25.55], [-17.81, 5.03, 7.83], [-1.78, 1.21, 7.57], [-1.78, 3.82, 7.57], [-1.78, 2.52, 9.23], [-17.81, 3.76, 9.4], [-3.56, 1.26, 9.4], [-3.56, 0.0, 11.25], [-1.78, 1.26, 11.18], [-1.78, 3.78, 11.18], [-1.78, 2.52, 12.96], [-3.56, 3.78, 12.96], [-0.0, 1.26, 12.96], [-3.56, 0.0, 14.75], [-1.78, 1.26, 14.75], [-1.78, 3.78, 14.75], [-1.78, 2.52, 16.53], [-3.56, 3.78, 16.53], [-3.56, 1.26, 16.53], [-3.56, 0.0, 18.31], [-1.78, 1.26, 18.31], [-1.78, 3.78, 18.31], [-1.78, 2.52, 20.09], [-3.56, 3.78, 20.09], [-3.56, 1.26, 20.09], [-3.56, 5.01, 21.78], [-1.79, 1.02, 21.84], [-1.75, 3.54, 21.94], [-1.77, 2.66, 23.91], [-3.56, 4.01, 23.64], [-3.54, 1.52, 23.72], [-3.55, 0.15, 25.23], [-1.8, 1.26, 25.67], [-1.82, 3.87, 25.55], [-14.25, 5.03, 7.83], [-16.03, 1.21, 7.57], [-16.03, 3.82, 7.57], [-16.03, 2.52, 9.23], [-14.25, 3.76, 9.4], [-17.81, 1.26, 9.4], [-0.0, 0.0, 11.25], [-16.03, 1.26, 11.18], [-16.03, 3.78, 11.18], [-16.03, 2.52, 12.96], [0.0, 3.78, 12.96], [-14.25, 1.26, 12.96], [0.0, 0.0, 14.75], [-16.03, 1.26, 14.75], [-16.03, 3.78, 14.75], [-16.03, 2.52, 16.53], [0.0, 3.78, 16.53], [0.0, 1.26, 16.53], [0.0, 0.0, 18.31], [-16.03, 1.26, 18.31], [-16.03, 3.78, 18.31], [-16.03, 2.52, 20.09], [0.0, 3.78, 20.09], [0.0, 1.26, 20.09], [-0.03, 5.0, 21.81], [-16.05, 1.09, 21.94], [-16.05, 3.62, 21.89], [-16.06, 2.6, 23.75], [-17.8, 3.99, 23.73], [-0.06, 1.48, 23.78], [-17.8, 0.13, 25.41], [-16.0, 1.26, 25.42], [-15.93, 3.83, 25.43], [-12.14, 2.74, 52.91], [-15.04, 0.22, 51.51], [-0.37, 0.22, 51.51], [-12.16, 0.23, 51.44], [-13.66, 2.74, 50.05], [-10.65, 2.74, 50.04], [-16.61, 2.73, 50.22], [-12.14, 0.22, 48.58], [-16.6, 0.21, 48.68], [-15.1, 2.74, 47.19], [-0.3, 2.74, 47.19], [-12.15, 2.74, 47.19], [-13.65, 0.22, 45.75], [-10.64, 0.22, 45.75], [-16.6, 0.22, 45.75], [-12.15, 2.74, 44.3], [-16.6, 2.74, 44.3], [-15.1, 0.22, 42.86], [-0.3, 0.22, 42.86], [-12.15, 0.22, 42.86], [-13.65, 2.74, 41.41], [-10.64, 2.74, 41.41], [-16.6, 2.74, 41.41], [-12.15, 0.22, 39.97], [-16.6, 0.22, 39.97], [-15.1, 2.74, 38.52], [-0.3, 2.74, 38.52], [-12.15, 2.74, 38.52], [-13.65, 0.22, 37.08], [-10.64, 0.22, 37.08], [-16.6, 0.22, 37.08], [-12.15, 2.74, 35.63], [-16.6, 2.74, 35.63], [-15.1, 0.22, 34.19], [-0.3, 0.22, 34.19], [-12.15, 0.22, 34.19], [-13.65, 2.74, 32.74], [-10.64, 2.74, 32.74], [-16.6, 2.74, 32.74], [-12.43, 0.22, 31.29], [-16.9, 0.24, 31.24], [-15.05, 2.91, 29.91], [-0.43, 2.73, 29.68], [-12.01, 2.73, 30.0], [-12.82, 2.61, 27.33], [-10.74, 0.19, 28.9], [-16.84, 0.09, 28.39], [-16.42, 2.59, 27.17], [-3.24, 2.74, 52.91], [-6.14, 0.22, 51.51], [-9.27, 0.22, 51.51], [-3.25, 0.23, 51.44], [-4.75, 2.74, 50.05], [-1.74, 2.74, 50.04], [-7.7, 2.73, 50.22], [-3.24, 0.22, 48.58], [-7.69, 0.21, 48.68], [-6.19, 2.74, 47.19], [-9.2, 2.74, 47.19], [-3.24, 2.74, 47.19], [-4.75, 0.22, 45.75], [-1.74, 0.22, 45.75], [-7.7, 0.22, 45.75], [-3.24, 2.74, 44.3], [-7.7, 2.74, 44.3], [-6.19, 0.22, 42.86], [-9.2, 0.22, 42.86], [-3.24, 0.22, 42.86], [-4.75, 2.74, 41.41], [-1.74, 2.74, 41.41], [-7.7, 2.74, 41.41], [-3.24, 0.22, 39.97], [-7.7, 0.22, 39.97], [-6.19, 2.74, 38.52], [-9.2, 2.74, 38.52], [-3.24, 2.74, 38.52], [-4.75, 0.22, 37.08], [-1.74, 0.22, 37.08], [-7.7, 0.22, 37.08], [-3.24, 2.74, 35.63], [-7.7, 2.74, 35.63], [-6.19, 0.22, 34.19], [-9.2, 0.22, 34.19], [-3.24, 0.22, 34.19], [-4.75, 2.74, 32.74], [-1.74, 2.74, 32.74], [-7.7, 2.74, 32.74], [-3.44, 0.2, 31.15], [-7.48, 0.22, 31.27], [-6.16, 2.77, 29.83], [-9.12, 2.73, 30.14], [-3.28, 2.71, 29.87], [-4.86, 2.62, 27.36], [-1.99, 0.25, 28.31], [-7.63, 0.14, 28.4], [-8.67, 2.63, 27.25]], "relaxed_positions_A": [[-10.69, 5.03, 7.83], [-12.47, 1.21, 7.57], [-12.47, 3.82, 7.57], [-12.47, 2.52, 9.23], [-10.69, 3.76, 9.4], [-14.25, 1.26, 9.4], [-14.25, 0.0, 11.25], [-12.47, 1.26, 11.18], [-12.47, 3.78, 11.18], [-12.47, 2.52, 12.96], [-14.25, 3.78, 12.96], [-10.69, 1.26, 12.96], [-14.25, 0.0, 14.75], [-12.47, 1.26, 14.75], [-12.47, 3.78, 14.75], [-12.47, 2.52, 16.53], [-14.25, 3.78, 16.53], [-14.25, 1.26, 16.53], [-14.25, 0.0, 18.31], [-12.47, 1.26, 18.31], [-12.47, 3.78, 18.31], [-12.47, 2.52, 20.09], [-14.25, 3.78, 20.09], [-14.25, 1.26, 20.09], [-14.25, 5.02, 21.8], [-12.47, 1.02, 21.82], [-12.46, 3.54, 21.89], [-12.47, 2.62, 23.82], [-14.2, 3.96, 23.61], [-14.21, 1.46, 23.66], [-14.29, 0.1, 25.21], [-12.47, 1.25, 25.57], [-12.47, 3.85, 25.5], [-7.12, 5.03, 7.83], [-8.91, 1.21, 7.57], [-8.91, 3.82, 7.57], [-8.9, 2.52, 9.23], [-7.12, 3.76, 9.4], [-10.69, 1.26, 9.4], [-10.69, 0.0, 11.25], [-8.91, 1.26, 11.18], [-8.91, 3.78, 11.18], [-8.91, 2.52, 12.96], [-10.69, 3.78, 12.96], [-7.12, 1.26, 12.96], [-10.69, 0.0, 14.75], [-8.91, 1.26, 14.75], [-8.91, 3.78, 14.75], [-8.91, 2.52, 16.53], [-10.69, 3.78, 16.53], [-10.69, 1.26, 16.53], [-10.69, 0.0, 18.31], [-8.91, 1.26, 18.31], [-8.91, 3.78, 18.31], [-8.91, 2.52, 20.09], [-10.69, 3.78, 20.09], [-10.69, 1.26, 20.09], [-10.69, 5.01, 21.8], [-8.9, 1.05, 21.9], [-8.88, 3.57, 21.9], [-8.88, 2.61, 23.8], [-10.72, 3.96, 23.62], [-10.72, 1.46, 23.65], [-10.68, 0.12, 25.21], [-8.95, 1.27, 25.45], [-9.01, 3.85, 25.45], [-3.56, 5.03, 7.83], [-5.34, 1.21, 7.57], [-5.34, 3.82, 7.57], [-5.34, 2.52, 9.23], [-3.56, 3.76, 9.4], [-7.12, 1.26, 9.4], [-7.13, 0.0, 11.25], [-5.34, 1.26, 11.18], [-5.34, 3.78, 11.18], [-5.34, 2.52, 12.96], [-7.12, 3.78, 12.96], [-3.56, 1.26, 12.96], [-7.12, 0.0, 14.75], [-5.34, 1.26, 14.75], [-5.34, 3.78, 14.75], [-5.34, 2.52, 16.53], [-7.12, 3.78, 16.53], [-7.12, 1.26, 16.53], [-7.12, 0.0, 18.31], [-5.34, 1.26, 18.31], [-5.34, 3.78, 18.31], [-5.34, 2.52, 20.09], [-7.12, 3.78, 20.09], [-7.12, 1.26, 20.09], [-7.11, 5.0, 21.85], [-5.34, 1.01, 21.86], [-5.38, 3.53, 21.93], [-5.36, 2.65, 23.88], [-7.12, 3.99, 23.76], [-7.1, 1.47, 23.76], [-7.12, 0.14, 25.46], [-5.31, 1.29, 25.58], [-5.29, 3.87, 25.54], [-17.81, 5.03, 7.83], [-1.78, 1.21, 7.57], [-1.78, 3.82, 7.57], [-1.78, 2.52, 9.23], [-17.81, 3.76, 9.4], [-3.56, 1.26, 9.4], [-3.56, 0.0, 11.25], [-1.78, 1.26, 11.18], [-1.78, 3.78, 11.18], [-1.78, 2.52, 12.96], [-3.56, 3.78, 12.96], [0.0, 1.26, 12.96], [-3.56, 0.0, 14.75], [-1.78, 1.26, 14.75], [-1.78, 3.78, 14.75], [-1.78, 2.52, 16.53], [-3.56, 3.78, 16.53], [-3.56, 1.26, 16.53], [-3.56, 0.0, 18.31], [-1.78, 1.26, 18.31], [-1.78, 3.78, 18.31], [-1.78, 2.52, 20.09], [-3.56, 3.78, 20.09], [-3.56, 1.26, 20.09], [-3.56, 5.0, 21.8], [-1.79, 1.0, 21.81], [-1.75, 3.52, 21.94], [-1.76, 2.66, 23.93], [-3.57, 3.99, 23.65], [-3.55, 1.5, 23.69], [-3.55, 0.15, 25.23], [-1.8, 1.28, 25.59], [-1.85, 3.89, 25.55], [-14.25, 5.03, 7.83], [-16.03, 1.21, 7.57], [-16.03, 3.82, 7.57], [-16.03, 2.52, 9.23], [-14.25, 3.76, 9.4], [-17.81, 1.26, 9.4], [-0.0, 0.0, 11.25], [-16.03, 1.26, 11.18], [-16.03, 3.78, 11.18], [-16.03, 2.52, 12.96], [0.0, 3.78, 12.96], [-14.25, 1.26, 12.96], [0.0, 0.0, 14.75], [-16.03, 1.26, 14.75], [-16.03, 3.78, 14.75], [-16.03, 2.52, 16.53], [0.0, 3.78, 16.53], [0.0, 1.26, 16.53], [0.0, 0.0, 18.31], [-16.03, 1.26, 18.31], [-16.03, 3.78, 18.31], [-16.03, 2.52, 20.09], [0.0, 3.78, 20.09], [0.0, 1.26, 20.09], [-0.02, 5.0, 21.86], [-16.04, 1.06, 21.9], [-16.05, 3.58, 21.89], [-16.06, 2.59, 23.78], [-17.8, 3.98, 23.77], [-0.06, 1.47, 23.72], [-17.85, 0.14, 25.46], [-16.02, 1.23, 25.4], [-15.89, 3.8, 25.44], [-12.14, 2.75, 52.94], [-15.04, 0.23, 51.54], [-0.36, 0.23, 51.54], [-12.15, 0.23, 51.47], [-13.66, 2.74, 50.08], [-10.65, 2.75, 50.07], [-16.6, 2.74, 50.25], [-12.14, 0.23, 48.62], [-16.6, 0.22, 48.71], [-15.09, 2.74, 47.23], [-0.29, 2.74, 47.23], [-12.15, 2.74, 47.23], [-13.65, 0.23, 45.78], [-10.64, 0.23, 45.78], [-16.6, 0.23, 45.78], [-12.15, 2.74, 44.33], [-16.6, 2.74, 44.33], [-15.09, 0.23, 42.89], [-0.29, 0.23, 42.89], [-12.15, 0.23, 42.89], [-13.65, 2.74, 41.44], [-10.64, 2.74, 41.44], [-16.6, 2.74, 41.44], [-12.15, 0.23, 40.0], [-16.6, 0.23, 40.0], [-15.09, 2.74, 38.55], [-0.29, 2.74, 38.55], [-12.15, 2.74, 38.55], [-13.65, 0.23, 37.11], [-10.64, 0.23, 37.11], [-16.6, 0.23, 37.11], [-12.15, 2.74, 35.66], [-16.6, 2.74, 35.66], [-15.09, 0.23, 34.22], [-0.29, 0.23, 34.22], [-12.15, 0.23, 34.22], [-13.65, 2.74, 32.77], [-10.64, 2.74, 32.77], [-16.6, 2.74, 32.77], [-12.5, 0.24, 31.33], [-16.92, 0.24, 31.23], [-15.04, 2.93, 29.96], [-0.5, 2.68, 29.6], [-11.99, 2.75, 30.03], [-12.62, 2.61, 27.34], [-10.68, 0.2, 29.02], [-17.06, 0.08, 28.31], [-16.33, 2.57, 27.2], [-3.23, 2.75, 52.94], [-6.13, 0.23, 51.54], [-9.27, 0.23, 51.54], [-3.25, 0.23, 51.47], [-4.75, 2.74, 50.08], [-1.74, 2.75, 50.07], [-7.7, 2.74, 50.25], [-3.24, 0.23, 48.62], [-7.69, 0.22, 48.71], [-6.19, 2.74, 47.23], [-9.2, 2.74, 47.23], [-3.24, 2.74, 47.23], [-4.75, 0.23, 45.78], [-1.73, 0.23, 45.78], [-7.69, 0.23, 45.78], [-3.24, 2.74, 44.33], [-7.69, 2.74, 44.33], [-6.19, 0.23, 42.89], [-9.2, 0.23, 42.89], [-3.24, 0.23, 42.89], [-4.75, 2.74, 41.44], [-1.73, 2.74, 41.44], [-7.69, 2.74, 41.44], [-3.24, 0.23, 40.0], [-7.69, 0.23, 40.0], [-6.19, 2.74, 38.55], [-9.2, 2.74, 38.55], [-3.24, 2.74, 38.55], [-4.75, 0.23, 37.11], [-1.73, 0.23, 37.11], [-7.69, 0.23, 37.11], [-3.24, 2.74, 35.66], [-7.69, 2.74, 35.66], [-6.19, 0.23, 34.22], [-9.2, 0.23, 34.22], [-3.24, 0.23, 34.22], [-4.75, 2.74, 32.77], [-1.73, 2.74, 32.77], [-7.69, 2.74, 32.77], [-3.47, 0.21, 31.23], [-7.49, 0.23, 31.3], [-6.16, 2.79, 29.94], [-9.1, 2.76, 30.16], [-3.32, 2.72, 29.89], [-5.0, 2.62, 27.41], [-2.18, 0.18, 28.5], [-7.63, 0.12, 28.36], [-8.69, 2.62, 27.26]], "largest_force_eV_per_A": 0.014}, "notes_on_the_results": {"warnings": ["Na₃As's bare levels, and so the dipole, are those of its partly filled plane, and may be far from a real surface's. So may the line-up, where the crystals hardly bond.", "The joined cell has rearranged, moving an atom of Na in Na₃As by 2.8 Å, and another search could end elsewhere."]}, "run_times": ["structure search with the learned potential PET-MAD and D3 (261 atoms): 952 s on 16 vCPUs (AMD EPYC).", "r²SCAN+rVV10 potentials and edges of a bulk crystal in our DFT code, 2 runs (3 to 8 atoms): 5 to 7 s each on 16 vCPUs (AMD EPYC, Intel Xeon).", "HSE06 band edges of a bulk crystal in our DFT code, 2 runs (3 to 8 atoms): 8 s each on 16 vCPUs (Intel Xeon).", "r²SCAN+rVV10 relaxation of a slab in our DFT code, 4 runs (96 to 261 atoms): 101 to 3,959 s each on 16 vCPUs (AMD EPYC, Intel Xeon).", "r²SCAN+rVV10 single point of a slab in our DFT code, 3 runs (96 to 261 atoms): 66 to 852 s each on 16 vCPUs (Intel Xeon)."]}